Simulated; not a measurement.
{"formula": "MoNi12In3", "space_group": "P4/mmm", "property": "plasma frequency and Fermi velocity", "method": {"name": "r²SCAN", "program": "The DFT code and BoltzTraP2 26.3.1", "known_error": "In our tests on 28 metals, its plasma frequencies missed the measured ones by 13% in the median and were mostly too high, most of all in the magnets Fe and FeSn, at 1.7 and 2.6 times the measured."}, "notes": ["BoltzTraP2 interpolated the bands from 275 irreducible k-points. The sums over the Fermi surface are at 300 K, without spin–orbit coupling. The plasma frequency is Drude's, unscreened. All electrons are taken to have one mean free path λ, which isn't calculated. Correlations that make electrons heavier are left out.", "These are the figures of the magnetic order that is given, and can change much with that order."], "caution": "The crystal's structure or ground state is in some doubt; see the notes after the results.", "values": {"plasma_frequency_eV": 2.06, "rms_fermi_velocity_1e5_m_per_s": 2.04, "resistivity_times_mean_free_path_1e-16_ohm_m2": 29.7, "lowest_plasma_frequency_eV": 1.33, "highest_plasma_frequency_eV": 2.34, "resistivity_times_mean_free_path_along_best_axis_1e-16_ohm_m2": 23.1, "resistivity_times_mean_free_path_along_worst_axis_1e-16_ohm_m2": 68.3, "spin_polarisation_of_current_percent": 19}, "structure": {"cell": {"a": 3.669, "c": 14.661}, "sites": [["Mo", "1a", 0, 0, 0], ["Ni", "1c", 0.5, 0.5, 0], ["Ni", "1d", 0.5, 0.5, 0.5], ["Ni", "2h", 0.5, 0.5, 0.2442], ["Ni", "4i", 0, 0.5, 0.1155], ["Ni", "4i", 0, 0.5, 0.3735], ["In", "1b", 0, 0, 0.5], ["In", "2g", 0, 0, 0.2477]], "relaxed_in": "r²SCAN", "starting_structure": "a guess, made by putting other elements into a known structure and scaling its cell"}, "ground_state": {"method": "r²SCAN", "program": "dft", "energy_above_hull_meV_per_atom": 43, "magnetic_order": "ferromagnetic", "kind_of_order_is_decided_in_this_method": false}, "notes_on_the_results": {"notes": ["The plasma frequency is 2.34 eV in the ab plane and 1.33 along c, with a root mean square of 2.06.", "The resistivity times λ is 23.1 × 10⁻¹⁶ Ω m² in the ab plane and 68.3 along c, with a harmonic mean of 29.7.", "The mean plasma frequency is 1.59 eV for the majority spin and 1.31 eV for the minority spin, which add in squares. In these sums the two spins have 0.11 and 0.37 states per eV and atom, with root-mean-square velocities of 3.34 and 1.47 × 10⁵ m/s. With one relaxation time, the current's spin polarisation is 19%, in favour of the majority spin.", "The remaining notes are on the crystal's structure and ground state.", "The magnetic order is undecided, since the lowest states are too close to rank with confidence. DFT often gives a metal weak moments that the real one lacks, so this one's may not be real."]}, "run_times": {"this_property": ["r²SCAN single point with band energies, 7 runs (16 atoms, 1,296 k-points, spin-polarised): from 50 s (bands at 56 k-points) to 1.7 min (bands at 160 k-points) on 16 vCPUs, summing to 8.3 min.", "BoltzTraP2, band interpolation and Boltzmann transport, 3 runs (16 atoms): from 8 s (32 bands, 110 irreducible k-points) to 10 s (33 bands, 56 irreducible k-points) on 4 vCPUs (Intel Xeon), summing to 26 s.", "Together these used 2.2 vCPU-hours."]}}